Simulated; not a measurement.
{"property": "local vibrational modes of a defect", "host": "zinc-blende AlAs", "formula": "AlAs", "defect": "O on a site of As", "symbol": "O_As", "charge": "-1", "space_group_of_the_host": "F-43m", "series": ["Local modes of an atom on a site of As in zinc-blende AlAs", "Local modes of O_As in zinc-blende AlAs, by charge", "Local modes of O_As(-1) across hosts"], "method": "Every value is calculated by DFT, and not measured, in the plane-wave PAW program VASP 6.6.1, and is in the meta-GGA r²SCAN unless it's under another method's name. The cell has 64 sites, on the lattice of r²SCAN in our DFT code, with a shifted 2×2×2 k-mesh, a cutoff of 500 eV and the PAW files Al, As_GW and O_GW_new. Its charge has a uniform background, and its forces no correction for that. Each run began with a rough one in PBEsol, from neutral atoms, whose mismatch in charge can set off a BRMIX warning there. The form and spin that it starts from were the lowest at this charge in HSE06, in a search of many sites, shapes and spins in our DFT code, on an earlier build, in which this charge is stable for some Fermi levels. That leaves out states whose carrier spreads into the host's bands. Such a search misses a lower form in about 4% of cases. r²SCAN relaxed that start, and moved the light atom (O#1) by ±0.02 Å along three axes. The other force constants began as the perfect supercell's in r²SCAN, with guessed springs for new bonds. Those that a local mode needs were then calculated, by further moves along it, until at least 95% of it lay along calculated moves. That analysis is by our own code. To compare methods, r²SCAN, the screened hybrid HSE06 and the GGAs PBEsol and RPBE were each set to relax the defect in a cell of 64 sites with one k-point, and to move it there along the highest of those modes, up to three (only the highest of a degenerate set), allowing for a small change in their shape. All keep that one lattice. Each method's own would change its values. There is no dispersion term, spin–orbit coupling, temperature or zero-point expansion of the lattice.", "lab_check": "For modes of heavier atoms, r²SCAN passed a check against 45 measured lines in semiconductors, with none in an oxide. It found no mode for one. Its harmonic values of the rest were 2.0% off on average and 9% at worst, and its changes between defects in one host were 8% off, with the right sign in 269 of the 270 that were over 3%. HSE06 was about 2% off, and PBEsol and RPBE 3 to 4% too low. Over both H and heavier atoms, 45 isotope shifts were 4.6% off. Most of the measured lines were read in abstracts, reviews and tables, and no mode in a gap of the host's bands was among them.", "known_error": "No larger cell was tried in this host. In silicon, a cell of this size with this k-mesh mostly gave wavenumbers up to 3% lower than one of 216 sites, and another structure for H beside Pt or Ag. Harder PAW files at 950 eV changed 115 defects' modes by 0.5% on average and 7% at most. Moving every atom changed three defects' by at most 0.2%. A mode near a band's edge can count as local in one cell and not in another, and one can be missed if it's weakly localised, above all in a gap, or if it lies mostly on a displaced neighbour. Under 1,000 cm⁻¹ HSE06's values, which come from its forces, are now and then rough. ", "definitions": "A local mode here lies outside the perfect crystal's phonon bands (over 1% above their top, or in a gap and 2.5% clear of them), and has at least 30% of its kinetic energy on the light atoms and their neighbours. The defect's other atoms may have modes of their own, which are given apart, and only where they were calculated and lie over 2% above the bands. The point group is that of the atoms within about 3 Å of the defect, to 0.05 Å. Modes that it makes degenerate are given as one, at their mean, since the cell's shape and its k-points can split them, and can lower the point group too. Wavenumbers are harmonic unless they're called anharmonic, and are for each element's commonest isotope. Whether a mode shows in infrared absorption or Raman scattering isn't calculated. A light atom's force constants and own wavenumbers are with every other atom held, along its three principal axes, and aren't lines of a spectrum. Its quartiles are those of the wavenumbers among which its kinetic energy along that axis is shared once all atoms move. Inside the host's bands these are rough, since they rest mostly on the perfect crystal's force constants, and are no sharp lines. A small v is a vacancy.", "notes": ["PBEsol has no value for a mode that may mix strongly with others in that method, or that it found unstable."], "structure_in_r²SCAN": {"shape": "One O lies 0.85 Å from a 4-fold site of As, with 3 Al at 1.85 to 1.98 Å. Of the host's other atoms, these have drawn together: Al–Al from 4.02 to 2.77 Å.", "point_group": "Cs", "atoms_Å": {"O#1": "0.000 0.000 0.000", "Al#2": "1.404 -0.725 0.959", "Al#3": "-0.960 -0.724 -1.404", "Al#4": "-0.452 1.878 0.451", "As#5": "3.009 0.679 2.392", "As#6": "-2.393 0.679 -3.010", "As#7": "0.312 3.470 2.402", "As#8": "3.071 -2.074 -0.312", "As#9": "0.310 -2.074 -3.073"}, "largest_force_left_eV/Å": 0.006}, "electrons_in_r²SCAN": {"net_spin_μB": 0, "least_gap_within_one_spin_at_the_k_point_eV": 1.69, "energies_of_other_net_spins_above_it_unrelaxed_with_64_sites_and_one_k_point_eV": {"2 μB": 1.69}}, "top_of_the_host's_phonon_bands_in_r²SCAN": "404 cm⁻¹, from the force constants of a perfect cell of 216 sites. Those lack the long-range field of the longest longitudinal optical waves, which may lie higher, or in a gap. Without that field a gap among the optical bands can also close, and a mode in it then isn't listed.", "local_modes": [{"r²SCAN_wavenumber_cm⁻¹": 593, "degeneracy": 1, "lies": "47% above the host's phonon bands", "shares_of_its_kinetic_energy": {"O#1": 0.75, "Al#2": 0.12, "Al#3": 0.12}, "moves_for_a_longest_of_1": {"O#1": "-0.71 0.00 -0.71", "Al#2": "0.22 -0.12 0.17", "Al#3": "0.17 0.12 0.22"}, "changes_of_bonds_with_those_moves": {"O#1–Al#2": 1.21, "O#1–Al#3": -1.21}, "direction_of_O#1's_move": "0° from a ⟨110⟩ direction", "isotopes_in_r²SCAN": [{"change": "¹⁸O in place of ¹⁶O at O#1", "wavenumber_cm⁻¹": 567, "shift_cm⁻¹": -25.2}], "by_method_with_64_sites_and_one_k_point_cm⁻¹": {"r²SCAN": 591, "HSE06": 589, "PBEsol": 580, "RPBE": 579}, "methods'_range_as_%_of_their_mean": 2.0}, {"r²SCAN_wavenumber_cm⁻¹": 460, "degeneracy": 1, "lies": "14% above the host's phonon bands", "shares_of_its_kinetic_energy": {"O#1": 0.36, "Al#3": 0.28, "Al#2": 0.28}, "moves_for_a_longest_of_1": {"O#1": "-0.24 0.94 0.25", "Al#2": "0.48 -0.42 0.23", "Al#3": "-0.23 -0.42 -0.48", "Al#4": "-0.06 0.11 0.06"}, "changes_of_bonds_with_those_moves": {"O#1–Al#2": 1.07, "O#1–Al#3": 1.08, "O#1–Al#4": -0.87}, "direction_of_O#1's_move": "20° from a ⟨100⟩ direction", "isotopes_in_r²SCAN": [{"change": "¹⁸O in place of ¹⁶O at O#1", "wavenumber_cm⁻¹": 452, "shift_cm⁻¹": -8.5}], "by_method_with_64_sites_and_one_k_point_cm⁻¹": {"r²SCAN": 459, "HSE06": 457, "PBEsol": 448, "RPBE": 447}, "methods'_range_as_%_of_their_mean": 2.5}, {"r²SCAN_wavenumber_cm⁻¹": 295, "degeneracy": 1, "lies": "in the gap between the host's phonon bands, from 217 to 329 cm⁻¹", "motion": "It's mostly a motion of other atoms, with under a tenth of its kinetic energy on O#1.", "shares_of_its_kinetic_energy": {"Al#3": 0.18, "Al#2": 0.18, "O#1": 0.1, "Al#4": 0.08, "As#6": 0.03, "As#5": 0.03}, "moves_for_a_longest_of_1": {"O#1": "-0.50 -0.63 0.49", "Al#2": "-0.37 -0.86 -0.33", "Al#3": "0.33 -0.87 0.37", "Al#4": "0.20 0.59 -0.17", "As#5": "0.12 0.06 0.19", "As#6": "-0.20 0.05 -0.13", "As#7": "-0.04 -0.03 -0.04", "As#8": "-0.07 0.09 0.07", "As#9": "-0.07 0.09 0.07"}, "changes_of_bonds_with_those_moves": {"O#1–Al#2": -0.24, "O#1–Al#3": -0.24, "O#1–Al#4": 0.84}, "isotopes_in_r²SCAN": [{"change": "¹⁸O in place of ¹⁶O at O#1", "wavenumber_cm⁻¹": 293, "shift_cm⁻¹": -1.6}], "by_method_with_64_sites_and_one_k_point_cm⁻¹": {"r²SCAN": 294, "HSE06": 295, "RPBE": 294}, "methods'_range_as_%_of_their_mean": 0.4}, {"r²SCAN_wavenumber_cm⁻¹": 270, "degeneracy": 1, "lies": "in the gap between the host's phonon bands, from 217 to 329 cm⁻¹", "shares_of_its_kinetic_energy": {"O#1": 0.2, "Al#4": 0.17}, "moves_for_a_longest_of_1": {"O#1": "0.71 0.07 -0.70", "Al#2": "0.05 -0.04 -0.17", "Al#3": "0.17 -0.04 -0.05", "Al#4": "-0.44 0.31 0.46", "As#7": "-0.01 -0.05 -0.07", "As#8": "-0.03 0.05 0.02", "As#9": "-0.02 0.05 0.03"}, "changes_of_bonds_with_those_moves": {"O#1–Al#2": -0.18, "O#1–Al#3": -0.18, "O#1–Al#4": 0.75}, "direction_of_O#1's_move": "4° from a ⟨110⟩ direction", "isotopes_in_r²SCAN": [{"change": "¹⁸O in place of ¹⁶O at O#1", "wavenumber_cm⁻¹": 267, "shift_cm⁻¹": -2.7}]}, {"r²SCAN_wavenumber_cm⁻¹": 260, "degeneracy": 1, "lies": "in the gap between the host's phonon bands, from 217 to 329 cm⁻¹", "motion": "It's mostly a motion of other atoms, with under a tenth of its kinetic energy on O#1.", "shares_of_its_kinetic_energy": {"Al#4": 0.63, "Al#3": 0.08, "Al#2": 0.08, "As#7": 0.05}, "moves_for_a_longest_of_1": {"O#1": "-0.08 0.00 -0.08", "Al#2": "-0.15 -0.20 -0.25", "Al#3": "-0.25 0.21 -0.15", "Al#4": "0.71 0.00 0.71", "As#5": "0.06 0.06 0.05", "As#6": "0.06 -0.06 0.06", "As#7": "-0.07 -0.09 -0.13", "As#8": "-0.04 0.04 0.05", "As#9": "0.04 -0.04 -0.04"}}, {"r²SCAN_wavenumber_cm⁻¹": 244, "degeneracy": 1, "lies": "in the gap between the host's phonon bands, from 217 to 329 cm⁻¹", "shares_of_its_kinetic_energy": {"O#1": 0.43, "As#9": 0.06, "As#8": 0.06, "Al#2": 0.04, "Al#3": 0.04}, "moves_for_a_longest_of_1": {"O#1": "0.71 -0.08 -0.70", "Al#2": "0.14 -0.19 -0.07", "Al#3": "0.07 -0.18 -0.14", "Al#4": "0.09 -0.02 -0.10", "As#8": "-0.13 0.10 0.07", "As#9": "-0.07 0.10 0.13"}, "changes_of_bonds_with_those_moves": {"O#1–Al#4": 0.33}, "direction_of_O#1's_move": "5° from a ⟨110⟩ direction", "isotopes_in_r²SCAN": [{"change": "¹⁸O in place of ¹⁶O at O#1", "wavenumber_cm⁻¹": 237, "shift_cm⁻¹": -6.8}]}, {"r²SCAN_wavenumber_cm⁻¹": 227, "degeneracy": 1, "lies": "in the gap between the host's phonon bands, from 217 to 329 cm⁻¹", "motion": "It's mostly a motion of other atoms, with under a tenth of its kinetic energy on O#1.", "shares_of_its_kinetic_energy": {"Al#4": 0.29, "As#7": 0.08, "O#1": 0.06, "As#9": 0.06, "Al#3": 0.03, "As#8": 0.03}, "moves_for_a_longest_of_1": {"O#1": "0.21 0.55 -0.02", "Al#2": "-0.07 0.15 0.01", "Al#3": "0.14 0.15 0.27", "Al#4": "-0.11 0.97 0.22", "As#5": "-0.07 0.05 -0.01", "As#6": "-0.09 0.10 -0.02", "As#7": "-0.03 -0.18 -0.24", "As#8": "0.15 -0.11 -0.07", "As#9": "0.10 -0.15 -0.20"}, "changes_of_bonds_with_those_moves": {"O#1–Al#4": 0.52}, "isotopes_in_r²SCAN": [{"change": "¹⁸O in place of ¹⁶O at O#1", "wavenumber_cm⁻¹": 227, "shift_cm⁻¹": -0.9}]}, {"r²SCAN_wavenumber_cm⁻¹": 226, "degeneracy": 1, "lies": "in the gap between the host's phonon bands, from 217 to 329 cm⁻¹", "motion": "It's mostly a motion of other atoms, with under a tenth of its kinetic energy on O#1.", "shares_of_its_kinetic_energy": {"Al#2": 0.16, "Al#3": 0.13, "As#5": 0.11, "As#6": 0.1, "O#1": 0.09, "Al#4": 0.06, "As#8": 0.04}, "moves_for_a_longest_of_1": {"O#1": "-0.67 0.14 -0.72", "Al#2": "-0.78 0.01 -0.62", "Al#3": "-0.59 0.06 -0.69", "Al#4": "-0.42 0.25 -0.35", "As#5": "0.32 0.21 0.33", "As#6": "0.30 -0.17 0.33", "As#7": "0.01 0.04 0.12", "As#8": "0.23 -0.17 -0.13", "As#9": "-0.08 0.10 0.16"}, "changes_of_bonds_with_those_moves": {"O#1–Al#4": 0.13}, "isotopes_in_r²SCAN": [{"change": "¹⁸O in place of ¹⁶O at O#1", "wavenumber_cm⁻¹": 225, "shift_cm⁻¹": -1.3}]}], "light_atoms_in_r²SCAN": [{"atom": "O#1", "neighbours_Å": {"Al#2": 1.848, "Al#3": 1.849, "Al#4": 1.983}, "principal_axes": [{"axis": "-0.71 0.00 -0.71", "force_constant_eV/Å²": 16.1, "own_wavenumber_cm⁻¹": 524, "quartiles_cm⁻¹": [590, 590, 590]}, {"axis": "-0.10 0.99 0.11", "force_constant_eV/Å²": 8.46, "own_wavenumber_cm⁻¹": 379, "quartiles_cm⁻¹": [340, 380, 460]}, {"axis": "0.70 0.15 -0.70", "force_constant_eV/Å²": 4.36, "own_wavenumber_cm⁻¹": 272, "quartiles_cm⁻¹": [240, 240, 270]}]}], "bonds_by_method_with_64_sites_and_one_k_point_Å": {"mean from O#1 to Al#2 and Al#3": {"r²SCAN": 1.849, "HSE06": 1.848, "PBEsol": 1.853, "RPBE": 1.858}}, "host_crystal": {"primitive_cell_Å": ["2.8394 -2.8394 0.0000", "-2.8394 0.0000 -2.8393", "2.8394 2.8394 0.0000"], "supercell_matrices": {"64 sites": [[-2, -4, -2], [-2, 0, 2], [-2, 0, -2]]}}, "run_times": ["r²SCAN relaxation, force constants and local modes, in VASP, in the small cell, on a 2×2×2 k-mesh (64 atoms): 5,118 s on 32 vCPUs (AMD EPYC).", "r²SCAN relaxation and displacements, in VASP, in the small cell (64 atoms): 1,065 s on 16 vCPUs (AMD EPYC).", "HSE06 relaxation and displacements, in VASP, in the small cell (64 atoms): 664 s on 32 vCPUs (AMD EPYC).", "PBEsol relaxation and displacements, in VASP, in the small cell (64 atoms): 176 s on 16 vCPUs (Intel Xeon).", "RPBE relaxation and displacements, in VASP, in the small cell (64 atoms): 328 s on 16 vCPUs (Intel Xeon).", "r²SCAN single point at another spin, in VASP, in the small cell (64 atoms): 113 s on 16 vCPUs (AMD EPYC)."]}